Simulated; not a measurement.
{"material": "R3m MoS₂(0001) on R-3m CaCN₂(11-20)", "family": "junctions of semiconductors and insulators", "design": {"substrate": "CaCN2", "film": "MoS2 R3m", "fit": 1}, "method": "One abrupt interface between two stoichiometric slabs in vacuum, at 0 K, with the film strained to the substrate. Indices are on the axes of each space group's standard setting. Each crystal was relaxed beforehand in r²SCAN+rVV10 in VASP. The learned potential PET-MAD ranked its faces and endings, and with D3 chose the arrangement, and but for magnetic metals and some other magnets set the film's thinning and inner displacements and each slab's far face, which DFT holds as they are. r²SCAN+rVV10 in our DFT code (PAW, 480 eV, dipole correction) relaxed up to 6 Å on each side of the interface, and the same atoms of each slab alone, for up to three pairs of endings. The values are those of the pair with the highest work of separation less the cost of its two cuts, which is the potential's less what the bare slabs gain in DFT. Band edges are those of the unstrained bulk crystals in HSE06, plus any spin–orbit shift from r²SCAN in VASP, lined up by the atoms' potentials in each slab's middle, and followed to the interface along any field there.", "check_against_measurements": {"summary": "The valence offsets were compared with published measurements on 103 pairs, whatever face was measured, and the conduction offsets on 40, many of them derived from measured gaps. They were 0.91 and 0.93 eV off (root mean square). Half of the valence offsets were within 0.38 eV, but 19 missed by over 1 eV, and the worst by 3.9 eV. Sorted afterwards, those with a face that is said to be made neutral by a partly filled plane, or with a warning of a field, did no better than predicting no change, and those with a gap of over 6 eV were about 1.2 eV off. The work and the dipole are unchecked. About a fifth of the library was added after this comparison: most of its magnets, ordered alloys and semimetals, every crystal of over 24 atoms, and those with Pr, Nd or a noble gas.", "properties": {"valence offset": {"bar": "missed, with a mean error in a change of 0.92 eV, against a bar of 0.35 and 1.76 for predicting no change", "least_change_taken_as_resolved": "0.95 eV"}, "conduction offset": {"bar": "missed, with a mean error in a change of 0.70 eV, against a bar of 0.35 and 1.42 for predicting no change", "least_change_taken_as_resolved": "0.95 eV"}}}, "known_limit": "Our DFT code often warns that a k-mesh, which is shifted off Γ, lacks the crystal's symmetry. For 107 bulk crystals with that warning, the HSE06 gaps were within 0.1 eV of VASP's. Its effect on the slabs is untested.", "warnings": ["Nothing tests how far the two crystals would react in time, or whether this interface could be grown. Other faces, endings or oxygen contents can give very different values."], "substrate": {"formula": "CaCN2", "space_group": "R-3m", "lattice_lengths_A": [3.667, 3.667, 14.834], "face": "(11-20)", "cells_in_the_ending": 1, "outer_planes_before_relaxing": "CaCN₂, CaCN₂ at 1.8 Å", "on_the_relaxed_bare_face": "each element's outermost atom lies at a depth of 0.0 Å for C, 0.0 Å for N and 0.1 Å for Ca", "hse06_gap_eV": 4.85, "r2scan_rvv10_gap_without_spin_orbit_coupling_eV": 3.92, "spin_orbit_coupling_included": false, "bare_ionisation_energy_eV": 5.18, "bare_electron_affinity_eV": 0.32}, "film": {"formula": "MoS2", "space_group": "R3m", "lattice_lengths_A": [3.178, 3.178, 18.608], "face": "(0001)", "cells_in_the_ending": 1, "outer_planes_before_relaxing": "S, Mo at 1.6 Å", "on_the_relaxed_bare_face": "each element's outermost atom lies at a depth of 0.0 Å for S and 1.6 Å for Mo", "note": "The lattice lengths are the unstrained crystal's, and the bare levels the strained film's.", "hse06_gap_eV": 1.41, "r2scan_rvv10_gap_without_spin_orbit_coupling_eV": 1.02, "spin_orbit_coupling_included": true, "bare_ionisation_energy_eV": 5.68, "bare_electron_affinity_eV": 4.27}, "fit": "11 cells of MoS₂(0001) on 3 of CaCN₂(11-20), with [10-10] along [1-10-1], in 94.2 Å² and 252 atoms; the film is strained by +1.0% and −3.1% in the plane and +1.0% along its normal", "values": {"valence_offset_eV": -0.19, "conduction_offset_eV": -3.63, "work_of_separation_J_per_m2": 0.38, "shortest_distance_across_A": 2.93, "interface_dipole_eV": 0.32, "alignment": "staggered (type II), with the lower conduction edge in MoS₂ and the higher valence edge in CaCN₂"}, "standard_errors": {}, "definitions": {"valence_offset_eV": "The film's valence edge less the substrate's.", "conduction_offset_eV": "The film's conduction edge less the substrate's.", "work_of_separation_J_per_m2": "The energy to part the interface into two relaxed slabs, with the film still strained.", "shortest_distance_across_A": "The shortest distance between an atom of the substrate and one of the film.", "interface_dipole_eV": "How far joining raises the film's levels against the substrate's, from where a common vacuum level puts them."}, "search": ["the learned potential PET-MAD, with D3's dispersion, relaxed 32 placings, and has a work of separation of 0.43 J/m² for this one", "CaCN₂ ends, before relaxing and in one cell of its face, in CaCN₂, CaCN₂ at 1.8 Å", "MoS₂ ends, before relaxing and in one cell of its face, in S, Mo at 1.6 Å"], "other_endings": [], "bonding": "shortest distance across 2.93 Å (S–C, the film's atom first); contacts within 1.17 times their covalent radii and 0.7 Å of both atoms' shortest: S–Ca 3.2 per nm² at 3.15–3.19 Å", "structure": {"cell_A": [[5.379, 0.0, 0.0], [-2.12, 17.516, 0.0], [0.0, 0.0, 56.0]], "symbols": "Ca C N N Ca C N N Ca C N N Ca C N N Ca C N N Ca C N N Ca C N N Ca C N N Ca C N N Ca C N N Ca C N N Ca C N N Ca C N N Ca C N N Ca C N N Ca C N N Ca C N N Ca C N N Ca C N N Ca C N N Ca C N N Ca C N N Ca C N N Ca C N N Ca C N N Ca C N N Ca C N N Ca C N N Ca C N N Ca C N N S Mo S S Mo S S Mo S S Mo S S Mo S S Mo S S Mo S S Mo S S Mo S S Mo S S Mo S S Mo S S Mo S S Mo S S Mo S S Mo S S Mo S S Mo S S Mo S S Mo S S Mo S S Mo S S Mo S S Mo S S Mo S S Mo S S Mo S S Mo S S Mo S S Mo S S Mo S S Mo S S Mo S S Mo S S Mo S S Mo S S Mo S S Mo S S Mo S S Mo S S Mo S S Mo S S Mo S S Mo S", "substrate_atoms": 120, "positions_from_the_learned_potential_A": [[4.14, 2.93, 7.68], [2.71, 0.01, 7.53], [3.74, 0.66, 7.53], [4.55, 5.19, 7.55], [0.01, 0.0, 9.24], [1.45, 2.92, 9.37], [2.56, 3.42, 9.36], [0.33, 2.42, 9.37], [4.13, 2.92, 11.21], [2.69, 0.0, 11.16], [3.82, 0.48, 11.15], [4.44, 5.36, 11.17], [5.38, 0.0, 13.02], [1.44, 2.92, 13.02], [2.57, 3.4, 13.02], [0.31, 2.44, 13.02], [4.13, 2.92, 14.85], [2.69, 0.0, 14.85], [3.82, 0.48, 14.85], [4.44, 5.35, 14.85], [5.38, 0.0, 16.69], [1.44, 2.92, 16.69], [2.57, 3.4, 16.69], [0.31, 2.44, 16.69], [4.13, 2.92, 18.52], [2.69, 0.0, 18.52], [3.82, 0.48, 18.52], [4.44, 5.35, 18.52], [0.01, 0.01, 20.36], [1.45, 2.93, 20.35], [2.58, 3.41, 20.36], [0.32, 2.44, 20.34], [4.16, 2.93, 22.26], [2.71, 0.01, 22.2], [3.83, 0.5, 22.21], [4.48, 5.36, 22.18], [0.03, 0.01, 23.94], [1.48, 2.94, 23.89], [2.52, 3.59, 23.91], [0.45, 2.3, 23.89], [1.64, 8.76, 7.68], [0.21, 5.84, 7.53], [1.24, 6.5, 7.53], [2.05, 11.03, 7.55], [2.89, 5.84, 9.24], [-1.05, 8.76, 9.37], [0.06, 9.26, 9.36], [3.21, 8.26, 9.37], [1.63, 8.76, 11.21], [0.19, 5.84, 11.16], [1.32, 6.32, 11.15], [1.94, 11.2, 11.17], [2.88, 5.84, 13.02], [4.32, 8.76, 13.02], [0.07, 9.24, 13.02], [3.19, 8.27, 13.02], [1.63, 8.76, 14.85], [0.19, 5.84, 14.85], [1.32, 6.32, 14.85], [1.94, 11.19, 14.85], [2.88, 5.84, 16.69], [4.32, 8.76, 16.69], [0.07, 9.24, 16.69], [3.19, 8.27, 16.69], [1.63, 8.76, 18.52], [0.19, 5.84, 18.52], [1.32, 6.32, 18.52], [1.94, 11.19, 18.52], [2.89, 5.85, 20.36], [4.31, 8.77, 20.37], [0.06, 9.25, 20.38], [3.18, 8.29, 20.35], [1.62, 8.78, 22.29], [0.22, 5.85, 22.19], [1.34, 6.35, 22.22], [1.96, 11.2, 22.2], [2.94, 5.88, 23.94], [-1.02, 8.81, 23.97], [0.04, 9.42, 24.07], [3.32, 8.18, 23.87], [-0.86, 14.6, 7.68], [3.09, 11.68, 7.53], [-1.25, 12.34, 7.53], [-0.45, 16.86, 7.55], [0.39, 11.68, 9.24], [1.82, 14.6, 9.37], [2.94, 15.1, 9.36], [0.71, 14.1, 9.37], [-0.87, 14.6, 11.21], [3.07, 11.68, 11.16], [-1.18, 12.16, 11.15], [-0.56, 17.04, 11.17], [0.38, 11.68, 13.02], [1.82, 14.6, 13.02], [2.95, 15.08, 13.02], [0.69, 14.11, 13.02], [-0.87, 14.6, 14.85], [3.07, 11.68, 14.85], [-1.18, 12.16, 14.85], [-0.56, 17.03, 14.85], [0.38, 11.68, 16.69], [1.82, 14.6, 16.69], [2.95, 15.08, 16.69], [0.69, 14.11, 16.69], [-0.87, 14.6, 18.52], [3.07, 11.68, 18.52], [-1.18, 12.16, 18.52], [-0.56, 17.03, 18.52], [0.39, 11.68, 20.36], [1.83, 14.6, 20.35], [2.96, 15.08, 20.37], [0.7, 14.12, 20.34], [-0.83, 14.61, 22.26], [3.09, 11.69, 22.21], [-1.17, 12.16, 22.22], [-0.54, 17.04, 22.19], [0.42, 11.71, 23.96], [1.89, 14.61, 23.91], [2.95, 15.22, 23.94], [0.84, 14.0, 23.88], [1.78, 12.58, 48.47], [3.58, 12.59, 46.91], [1.78, 12.58, 45.35], [0.87, 11.01, 42.31], [2.67, 11.02, 40.75], [0.87, 11.01, 39.19], [2.66, 11.01, 36.05], [1.83, 12.61, 34.49], [2.66, 11.01, 32.92], [1.84, 12.61, 29.87], [3.65, 12.63, 28.31], [1.85, 12.61, 26.75], [1.89, 15.77, 48.47], [-1.69, 15.77, 46.91], [1.88, 15.77, 45.35], [0.97, 14.2, 42.31], [2.77, 14.2, 40.75], [0.97, 14.2, 39.19], [2.77, 14.2, 36.05], [1.93, 15.8, 34.49], [2.77, 14.2, 32.92], [1.94, 15.79, 29.89], [-1.64, 15.8, 28.32], [1.93, 15.81, 26.77], [-0.86, 14.18, 48.47], [0.94, 14.18, 46.91], [-0.86, 14.18, 45.35], [3.61, 12.6, 42.31], [0.03, 12.61, 40.75], [3.61, 12.6, 39.19], [0.03, 12.6, 36.05], [-0.81, 14.2, 34.49], [0.02, 12.6, 32.92], [-0.8, 14.2, 29.88], [1.0, 14.21, 28.31], [-0.8, 14.21, 26.75], [4.11, 1.44, 48.47], [0.53, 1.44, 46.91], [4.11, 1.44, 45.35], [1.08, 17.38, 42.31], [2.88, 17.39, 40.75], [1.08, 17.38, 39.19], [2.87, 17.38, 36.05], [4.15, 1.46, 34.49], [2.87, 17.38, 32.92], [4.16, 1.46, 29.9], [0.59, 1.48, 28.34], [4.17, 1.46, 26.78], [-0.75, 17.36, 48.47], [1.05, 17.37, 46.91], [-0.75, 17.36, 45.35], [-1.66, 15.79, 42.31], [0.14, 15.8, 40.75], [-1.66, 15.79, 39.19], [0.13, 15.79, 36.05], [-0.71, 17.39, 34.49], [0.13, 15.79, 32.92], [-0.7, 17.38, 29.89], [1.11, 17.4, 28.34], [-0.7, 17.4, 26.77], [4.21, 4.62, 48.47], [0.63, 4.63, 46.91], [4.21, 4.62, 45.35], [3.3, 3.05, 42.31], [-0.28, 3.06, 40.75], [3.3, 3.05, 39.19], [-0.28, 3.05, 36.05], [4.26, 4.65, 34.49], [-0.29, 3.05, 32.92], [4.28, 4.65, 29.9], [0.7, 4.65, 28.34], [4.29, 4.64, 26.77], [1.47, 3.03, 48.47], [3.27, 3.04, 46.91], [1.47, 3.03, 45.35], [0.56, 1.46, 42.31], [2.36, 1.46, 40.75], [0.56, 1.46, 39.19], [2.35, 1.46, 36.05], [1.52, 3.06, 34.49], [2.35, 1.46, 32.92], [1.54, 3.06, 29.91], [3.33, 3.06, 28.34], [1.53, 3.05, 26.8], [4.32, 7.81, 48.47], [0.74, 7.81, 46.91], [4.31, 7.81, 45.35], [3.41, 6.23, 42.31], [-0.17, 6.24, 40.75], [3.4, 6.23, 39.19], [-0.18, 6.23, 36.05], [4.36, 7.83, 34.49], [-0.18, 6.23, 32.92], [4.39, 7.85, 29.89], [0.81, 7.85, 28.32], [4.4, 7.81, 26.77], [1.58, 6.21, 48.47], [3.37, 6.22, 46.91], [1.57, 6.21, 45.35], [0.66, 4.64, 42.31], [2.46, 4.65, 40.75], [0.66, 4.64, 39.19], [2.46, 4.64, 36.05], [1.62, 6.24, 34.49], [2.46, 4.64, 32.92], [1.64, 6.25, 29.89], [3.45, 6.25, 28.34], [1.65, 6.23, 26.77], [-0.96, 10.99, 48.47], [0.84, 11.0, 46.91], [-0.96, 10.99, 45.35], [3.51, 9.42, 42.31], [-0.07, 9.43, 40.75], [3.51, 9.42, 39.19], [-0.08, 9.42, 36.05], [-0.92, 11.02, 34.49], [-0.08, 9.42, 32.92], [-0.89, 11.02, 29.86], [0.91, 11.02, 28.3], [-0.9, 11.03, 26.74], [1.68, 9.4, 48.47], [3.48, 9.41, 46.91], [1.68, 9.4, 45.35], [0.77, 7.83, 42.31], [2.57, 7.83, 40.75], [0.77, 7.83, 39.19], [2.56, 7.83, 36.05], [1.72, 9.43, 34.49], [2.56, 7.83, 32.92], [1.76, 9.43, 29.87], [3.55, 9.43, 28.3], [1.76, 9.42, 26.74]], "relaxed_positions_A": [[4.14, 2.93, 7.68], [2.71, 0.01, 7.53], [3.74, 0.66, 7.53], [4.55, 5.19, 7.55], [0.01, 0.0, 9.24], [1.45, 2.92, 9.37], [2.56, 3.42, 9.36], [0.33, 2.42, 9.37], [4.13, 2.92, 11.21], [2.69, 0.0, 11.16], [3.82, 0.48, 11.15], [4.44, 5.36, 11.17], [5.38, 0.0, 13.02], [1.44, 2.92, 13.02], [2.57, 3.4, 13.02], [0.31, 2.44, 13.02], [4.13, 2.92, 14.85], [2.69, 0.0, 14.85], [3.82, 0.48, 14.85], [4.44, 5.35, 14.85], [5.38, 0.0, 16.69], [1.44, 2.92, 16.69], [2.57, 3.4, 16.69], [0.31, 2.44, 16.69], [4.13, 2.92, 18.52], [2.69, 0.0, 18.52], [3.82, 0.48, 18.52], [4.44, 5.35, 18.52], [0.01, 0.0, 20.33], [1.45, 2.92, 20.34], [2.58, 3.41, 20.35], [0.32, 2.44, 20.33], [4.15, 2.93, 22.22], [2.71, 0.01, 22.18], [3.83, 0.5, 22.2], [4.47, 5.36, 22.17], [0.03, 0.0, 23.89], [1.48, 2.94, 23.84], [2.51, 3.6, 23.86], [0.44, 2.28, 23.85], [1.64, 8.76, 7.68], [0.21, 5.84, 7.53], [1.24, 6.5, 7.53], [2.05, 11.03, 7.55], [2.89, 5.84, 9.24], [-1.05, 8.76, 9.37], [0.06, 9.26, 9.36], [3.21, 8.26, 9.37], [1.63, 8.76, 11.21], [0.19, 5.84, 11.16], [1.32, 6.32, 11.15], [1.94, 11.2, 11.17], [2.88, 5.84, 13.02], [4.32, 8.76, 13.02], [0.07, 9.24, 13.02], [3.19, 8.27, 13.02], [1.63, 8.76, 14.85], [0.19, 5.84, 14.85], [1.32, 6.32, 14.85], [1.94, 11.19, 14.85], [2.88, 5.84, 16.69], [4.32, 8.76, 16.69], [0.07, 9.24, 16.69], [3.19, 8.27, 16.69], [1.63, 8.76, 18.52], [0.19, 5.84, 18.52], [1.32, 6.32, 18.52], [1.94, 11.19, 18.52], [2.88, 5.84, 20.33], [4.32, 8.76, 20.34], [0.07, 9.25, 20.34], [3.19, 8.28, 20.34], [1.62, 8.77, 22.22], [0.21, 5.85, 22.18], [1.34, 6.34, 22.19], [1.96, 11.2, 22.18], [2.91, 5.87, 23.89], [-1.07, 8.79, 23.87], [-0.01, 9.42, 23.89], [3.26, 8.16, 23.86], [-0.86, 14.6, 7.68], [3.09, 11.68, 7.53], [-1.25, 12.34, 7.53], [-0.45, 16.86, 7.55], [0.39, 11.68, 9.24], [1.82, 14.6, 9.37], [2.94, 15.1, 9.36], [0.71, 14.1, 9.37], [-0.87, 14.6, 11.21], [3.07, 11.68, 11.16], [-1.18, 12.16, 11.15], [-0.56, 17.04, 11.17], [0.38, 11.68, 13.02], [1.82, 14.6, 13.02], [2.95, 15.08, 13.02], [0.69, 14.11, 13.02], [-0.87, 14.6, 14.85], [3.07, 11.68, 14.85], [-1.18, 12.16, 14.85], [-0.56, 17.03, 14.85], [0.38, 11.68, 16.69], [1.82, 14.6, 16.69], [2.95, 15.08, 16.69], [0.69, 14.11, 16.69], [-0.87, 14.6, 18.52], [3.07, 11.68, 18.52], [-1.18, 12.16, 18.52], [-0.56, 17.03, 18.52], [0.39, 11.68, 20.33], [1.83, 14.6, 20.34], [2.96, 15.08, 20.35], [0.71, 14.11, 20.32], [-0.83, 14.6, 22.21], [3.09, 11.69, 22.19], [-1.17, 12.18, 22.2], [-0.54, 17.03, 22.16], [0.41, 11.7, 23.91], [1.89, 14.6, 23.86], [2.95, 15.22, 23.88], [0.83, 13.98, 23.85], [1.76, 12.55, 48.54], [3.56, 12.56, 46.97], [1.76, 12.55, 45.41], [0.85, 10.98, 42.38], [2.65, 10.98, 40.81], [0.85, 10.98, 39.25], [2.65, 10.98, 36.11], [1.81, 12.58, 34.55], [2.65, 10.98, 32.99], [1.82, 12.61, 29.87], [3.63, 12.63, 28.31], [1.82, 12.62, 26.74], [1.87, 15.73, 48.54], [-1.71, 15.74, 46.97], [1.87, 15.73, 45.41], [0.96, 14.16, 42.38], [2.76, 14.17, 40.81], [0.96, 14.16, 39.25], [2.75, 14.16, 36.11], [1.91, 15.76, 34.55], [2.75, 14.16, 32.99], [1.92, 15.79, 29.89], [-1.66, 15.8, 28.32], [1.91, 15.81, 26.76], [-0.87, 14.14, 48.54], [0.93, 14.15, 46.97], [-0.87, 14.14, 45.41], [3.6, 12.57, 42.38], [0.02, 12.58, 40.81], [3.59, 12.57, 39.25], [0.01, 12.57, 36.11], [-0.83, 14.17, 34.55], [0.01, 12.57, 32.99], [-0.82, 14.2, 29.88], [0.97, 14.22, 28.31], [-0.82, 14.22, 26.74], [4.09, 1.4, 48.54], [0.51, 1.41, 46.97], [4.09, 1.4, 45.41], [1.06, 17.35, 42.38], [2.86, 17.35, 40.81], [1.06, 17.35, 39.25], [2.85, 17.35, 36.11], [4.14, 1.43, 34.55], [2.85, 17.35, 32.99], [4.14, 1.47, 29.89], [0.56, 1.48, 28.33], [4.15, 1.46, 26.75], [-0.77, 17.33, 48.54], [1.03, 17.33, 46.97], [-0.77, 17.33, 45.41], [-1.68, 15.75, 42.38], [0.12, 15.76, 40.81], [-1.68, 15.75, 39.25], [0.11, 15.75, 36.11], [-0.73, 17.35, 34.55], [0.11, 15.75, 32.99], [-0.72, 17.38, 29.89], [1.08, 17.4, 28.33], [-0.72, 17.39, 26.76], [4.2, 4.59, 48.54], [0.62, 4.59, 46.97], [4.19, 4.59, 45.41], [3.28, 3.01, 42.38], [-0.29, 3.02, 40.81], [3.28, 3.01, 39.25], [-0.3, 3.01, 36.11], [4.24, 4.61, 34.55], [-0.3, 3.01, 32.99], [4.26, 4.65, 29.88], [0.68, 4.65, 28.32], [4.26, 4.64, 26.74], [1.45, 2.99, 48.54], [3.25, 3.0, 46.97], [1.45, 3.0, 45.41], [0.54, 1.42, 42.38], [2.34, 1.43, 40.81], [0.54, 1.42, 39.25], [2.34, 1.42, 36.11], [1.5, 3.02, 34.55], [2.33, 1.42, 32.99], [1.51, 3.06, 29.89], [3.31, 3.07, 28.32], [1.51, 3.05, 26.77], [4.3, 7.77, 48.54], [0.72, 7.78, 46.97], [4.3, 7.77, 45.41], [3.39, 6.2, 42.38], [-0.19, 6.21, 40.81], [3.39, 6.2, 39.25], [-0.2, 6.2, 36.11], [4.34, 7.8, 34.55], [-0.2, 6.2, 32.99], [4.37, 7.84, 29.87], [0.79, 7.85, 28.31], [4.38, 7.83, 26.75], [1.56, 6.18, 48.54], [3.36, 6.19, 46.97], [1.56, 6.18, 45.41], [0.65, 4.61, 42.38], [2.45, 4.61, 40.81], [0.65, 4.61, 39.25], [2.44, 4.61, 36.11], [1.6, 6.21, 34.55], [2.44, 4.61, 32.99], [1.63, 6.25, 29.87], [3.43, 6.25, 28.31], [1.62, 6.24, 26.74], [-0.98, 10.96, 48.54], [0.82, 10.96, 46.97], [-0.98, 10.96, 45.41], [3.49, 9.38, 42.38], [-0.09, 9.39, 40.81], [3.49, 9.38, 39.25], [-0.09, 9.38, 36.11], [-0.93, 10.98, 34.55], [-0.1, 9.38, 32.99], [-0.91, 11.02, 29.86], [0.89, 11.02, 28.3], [-0.92, 11.03, 26.73], [1.66, 9.36, 48.54], [3.46, 9.37, 46.97], [1.66, 9.37, 45.41], [0.75, 7.79, 42.38], [2.55, 7.8, 40.81], [0.75, 7.79, 39.25], [2.54, 7.79, 36.11], [1.71, 9.39, 34.55], [2.54, 7.79, 32.99], [1.73, 9.43, 29.87], [3.52, 9.43, 28.29], [1.73, 9.42, 26.72]], "largest_force_eV_per_A": 0.044}, "run_times": ["structure search with the learned potential PET-MAD and D3 (252 atoms): 910 s on 16 vCPUs (AMD EPYC).", "r²SCAN+rVV10 potentials and edges of a bulk crystal in our DFT code, 2 runs (3 to 4 atoms): 5 to 9 s each on 16 vCPUs (AMD EPYC).", "HSE06 band edges of a bulk crystal in our DFT code, 2 runs (3 to 4 atoms): 8 to 17 s each on 16 vCPUs (AMD EPYC, Intel Xeon).", "r²SCAN+rVV10 relaxation of a slab in our DFT code, 3 runs (120 to 252 atoms): 147 to 3,213 s each on 16 vCPUs (Intel Xeon).", "r²SCAN+rVV10 single point of a slab in our DFT code, 3 runs (120 to 252 atoms): 93 to 899 s each on 16 vCPUs (Intel Xeon)."]}